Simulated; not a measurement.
{"property": "how strain changes a point defect's energies", "host": "In0.5Ga0.5As ordered in (001) planes", "formula": "InGaAs2", "defect": "C on a site of As paired with Sn on a site of In", "symbol": "C_As–Sn_In", "method": "Plane-wave PAW DFT, in a supercell of 256 sites with one k-point away from Γ, Gaussian smearing of 0.01 eV and no symmetry, at 0 K and without vibrations, dispersion or spin–orbit coupling. Each charge starts from its own lowest site, structure and spin, which a search of many sites, rebonded shapes and random moves had found in r²SCAN and HSE06, without strain and with an older build. HSE06 relaxed the atoms to 0.005 eV/Å without strain, and to 0.01 at each strain of the series. DD-r²SCAN and r²SCAN each moved the atoms again, without strain. Each method has its own lattice and elastic constants, and its cutoff's middle is 390 eV in HSE06, 450 eV in DD-r²SCAN and 450 eV in r²SCAN. DD-r²SCAN is a dielectric-dependent global hybrid on r²SCAN, whose 8.0% of exact exchange is the inverse of r²SCAN's optical permittivity. Each relaxed cell was searched for lower electronic states. A strained one starts from the unstrained structure and magnetic order, so another form may come lower under strain. Dipoles come from the stress less the perfect supercell's, averaged over the defect's own symmetry.", "known_error": "Against measurements, and as a share of their mean size, HSE06 missed the volumes of 12 dopants in Si, Ge, GaAs and diamond by 20% on average, the pressure shifts of 16 levels in Si, Ge, GaAs and InP by 19%, and the traceless dipoles of 6 defects in Si and diamond by 26%, with every clear sign right. Most of those levels' shifts are largely the band's own. No other host was checked, and so no oxide or nitride.", "definitions": "Strain and stress are positive in tension. The conventional cell's a lies along x and its b in the plane of x and y, and tensors are listed as xx, yy, zz, yz, xz and xy. The elastic dipole is minus the formation energy's slope in the strain, with the atoms' chemical potentials fixed. The relaxation volume is that energy's slope in the pressure, where 1 Å³ is 6.24 meV/GPa. It's the crystal's change of volume at a fixed number of sites. An atom's listed neighbours are only its nearest, and may leave out bonds that are over about a tenth longer. This ordered cell's [1 0 0] is zinc blende's [1 1 0]. Under biaxial strain the crystal is a film on the named plane with a free face, and under uniaxial stress a bar along the named direction with free sides, both by linear elasticity. Slopes are for the printed orientation under each equivalent plane or direction. The series takes at each sign the one that lowers the energy most, as if the defect could turn. The values hold only for the printed form and its copies under the host's symmetry. Any form on an unlike site or along an unlike bond wasn't strained, though it can lie close in energy and have slopes of the other sign.", "notes": [], "host_crystal": {"space_group": "P-4m2", "a_b_c_Å": {"HSE06": [4.16, 4.16, 5.926], "DD-r²SCAN": [4.144, 4.144, 5.91], "r²SCAN": [4.153, 4.153, 5.922]}, "volume_per_atom_Å3": {"HSE06": 25.64, "DD-r²SCAN": 25.38, "r²SCAN": 25.54}, "bulk_modulus_GPa": {"HSE06": 64, "DD-r²SCAN": 66, "r²SCAN": 64}, "elastic_constants_in_HSE06_GPa": {"C11": 119, "C12": 24, "C13": 47, "C33": 100, "C44": 47, "C66": 25}, "band_gap_eV": {"HSE06": 0.61, "DD-r²SCAN": 0.67, "r²SCAN": 0.3}, "gap_under_pressure_meV_per_GPa": {"HSE06": 103.9, "DD-r²SCAN": 99.5, "r²SCAN": 96.0}}, "states": [{"charge": 0, "net_spin_μB": 0, "structure_in_HSE06": {"point_group_within_0.04_Å": "m", "in_words": "One C has 2 Ga at 2.08 Å, 1 Sn at 2.21 Å and 1 In at 2.27 Å, and lies on a site of As, which in the perfect crystal has 4 neighbours at a mean 2.56 Å. One Sn has 1 C at 2.21 Å and 3 As at 2.65 to 2.67 Å, and lies 0.35 Å from a site of In, which in the perfect crystal has 4 neighbours at a mean 2.62 Å. The host's other largest moves are Ga by 0.43 Å, Ga by 0.43 Å and In by 0.37 Å.", "nearest_atoms_Å": ["C 0.00 -0.88 0.67", "Sn 0.00 0.88 -0.67", "Ga 1.72 -0.91 1.83", "Ga -1.72 -0.91 1.83", "In 0.00 -2.71 -0.66", "As 0.00 3.15 0.69", "As -2.02 1.10 -2.39", "As 2.02 1.10 -2.39"]}, "Bader_charges_and_volumes_in_HSE06": "C -1.42 e and 18.1 Å³; Sn +1.04 e and 23.1 Å³; the perfect host's As -0.83 e and 31.3 Å³; the perfect host's Ga +0.83 e and 17.1 Å³; the perfect host's In +0.84 e and 22.9 Å³", "elastic_dipole_eV": {"HSE06": [-12.6, -10.9, -12.6, 0.4, 0.0, 0.0], "DD-r²SCAN": [-12.6, -10.7, -12.6, 0.4, 0.0, 0.0], "r²SCAN": [-12.2, -10.4, -12.2, 0.4, 0.0, 0.0]}, "relaxation_volume_Å3": {"HSE06": -30.1, "DD-r²SCAN": -28.9, "r²SCAN": -29.0}, "slopes_of_the_formation_energy": {"meV_per_%_of_biaxial_strain": {"(0 0 1)": {"HSE06": 116, "DD-r²SCAN": 112, "r²SCAN": 108}}, "meV_per_%_of_strain_under_uniaxial_stress": {"[1 0 0]": {"HSE06": 66, "DD-r²SCAN": 64, "r²SCAN": 62}, "[0 1 0]": {"HSE06": 48, "DD-r²SCAN": 46, "r²SCAN": 44}}}}], "agreement_of_the_methods": "Each of the defect's volumes and slopes has 3 methods. Of the 4 that aren't close to zero, they agree on every sign, and their range is a median 5% of the largest size.", "series_in_HSE06": {"hydrostatic_pressure": {"volume_change_%": [-1.5, 0.0, 1.5], "pressure_GPa": [1.0, 0.0, -0.92], "band_gap_eV": [0.708, 0.608, 0.509], "charge_0": {"change_in_formation_energy_meV": [-184, 0, 177], "mean_distance_from_C_to_its_2_nearest_Ga_Å": [2.068, 2.078, 2.088], "mean_distance_from_Sn_to_its_1_nearest_C_Å": [2.199, 2.21, 2.22]}}, "biaxial_strain_on_(0 0 1)": {"strain_%": [-2.0, -1.0, 0.0, 1.0, 2.0], "stress_GPa": [-2.12, -1.02, 0.0, 0.96, 1.85], "volume_change_per_unit_strain": 1.05, "band_gap_eV": [0.675, 0.645, 0.608, 0.566, 0.484], "charge_0": {"change_in_formation_energy_meV": [-236, -117, 0, 114, 226], "mean_distance_from_C_to_its_2_nearest_Ga_Å": [2.063, 2.071, 2.078, 2.085, 2.092], "mean_distance_from_Sn_to_its_1_nearest_C_Å": [2.197, 2.203, 2.21, 2.216, 2.223]}}, "uniaxial_stress_along_[1 0 0]_unless_another_is_named": {"strain_%": [-1.0, 0.0, 1.0], "stress_GPa": [-0.99, 0.0, 0.95], "volume_change_per_unit_strain": 0.52, "band_gap_eV": [0.587, 0.608, 0.552], "charge_0": {"direction": ["[1 0 0]", null, "[0 1 0]"], "change_in_formation_energy_meV": [-66, 0, 47], "mean_distance_from_C_to_its_2_nearest_Ga_Å": [2.072, 2.078, 2.079], "mean_distance_from_Sn_to_its_1_nearest_C_Å": [2.21, 2.21, 2.215]}}}, "run_times": ["HSE06 relaxation and search for lower states of the perfect supercell, in the DFT code (256 atoms): 104 s on one H200.", "HSE06 relaxation and search for lower states, in the DFT code (256 atoms): 99 s on one H100.", "HSE06 relaxations and searches for lower states under strain of the perfect supercell, in the DFT code, 4 runs (256 atoms): 194 to 353 s each on one H200.", "HSE06 relaxations and searches for lower states under strain, in the DFT code (256 atoms): 752 s on one H100.", "DD-r²SCAN relaxation and search for lower states of the perfect supercell, in the DFT code (256 atoms): 133 s on one H200.", "DD-r²SCAN relaxation and search for lower states, in the DFT code (256 atoms): 129 s on one H100.", "r²SCAN relaxation and search for lower states of the perfect supercell, in the DFT code (256 atoms): 312 s on 32 vCPUs (AMD EPYC).", "r²SCAN relaxation and search for lower states, in the DFT code (256 atoms): 529 s on 32 vCPUs (AMD EPYC 9755)."]}